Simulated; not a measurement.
{"formula": "Ba3Zn2Ge3", "space_group": "Cmcm", "property": "plasma frequency and Fermi velocity", "method": {"name": "r²SCAN", "program": "The DFT code and BoltzTraP2 26.3.1", "known_error": "In our tests on 28 metals, its plasma frequencies missed the measured ones by 13% in the median and were mostly too high, most of all in the magnets Fe and FeSn, at 1.7 and 2.6 times the measured."}, "notes": ["BoltzTraP2 interpolated the bands from 4565 irreducible k-points. The sums over the Fermi surface are at 300 K, without spin–orbit coupling. The plasma frequency is Drude's, unscreened. All electrons are taken to have one mean free path λ, which isn't calculated. Correlations that make electrons heavier are left out."], "caution": "Some of these results are doubtful; see the notes after them.", "structure": {"cell": {"a": 4.998, "b": 11.104, "c": 15.719}, "sites": [["Ba", "4c", 0, 0.1032, 0.25], ["Ba", "8f", 0, 0.3966, 0.1081], ["Zn", "8f", 0, 0.2942, 0.5941], ["Ge", "4c", 0, 0.7954, 0.25], ["Ge", "8f", 0, 0.1116, 0.0298]], "relaxed_in": "r²SCAN", "starting_structure": "a guess, made by putting other elements into a known structure and scaling its cell"}, "values": {"plasma_frequency_eV": 0.74, "rms_fermi_velocity_1e5_m_per_s": 4.97, "resistivity_times_mean_free_path_1e-16_ohm_m2": 512, "lowest_plasma_frequency_eV": 0.39, "highest_plasma_frequency_eV": 1.1, "resistivity_times_mean_free_path_along_best_axis_1e-16_ohm_m2": 271, "resistivity_times_mean_free_path_along_worst_axis_1e-16_ohm_m2": null}, "ground_state": {"method": "r²SCAN", "program": "dft", "energy_above_hull_meV_per_atom": 83, "magnetic_order": "none"}, "notes_on_the_results": {"notes": ["The plasma frequency is 1.10 eV along a, 0.52 along c and 0.39 along b, with a root mean square of 0.74. On their own k-mesh, these sums have 0.023 states per eV and atom at the Fermi level.", "The resistivity times λ is 271 × 10⁻¹⁶ Ω m² along a, 716 along c and 1300 along b, with a harmonic mean of 512. A product of over 999 isn't given as a value, since it is only rough, and the k-mesh's noise can make it far too low.", "In this method it has few carriers, whose number rests on a slight overlap of the bands, so these figures are only rough.", "The remaining notes are on the crystal's structure and ground state.", "The crystal's relaxation moved far from the starting structure."]}, "run_times": {"this_property": ["r²SCAN single point with band energies, 13 runs (16 atoms, 120 k-points): from 10 s (bands at 48 k-points) to 3.1 min (bands at 1,521 k-points) on 16 vCPUs, summing to 20 min.", "BoltzTraP2, band interpolation and Boltzmann transport, 5 runs (16 atoms): from 3 s (5 bands, 48 irreducible k-points) to 18 s (6 bands, 1,638 irreducible k-points) on 4 vCPUs (AMD EPYC), summing to 30 s.", "BoltzTraP2, band interpolation and Boltzmann transport (16 atoms, 6 bands, 4,565 irreducible k-points): 61 s on 32 vCPUs (Intel Xeon).", "Together these used 5.9 vCPU-hours."]}}